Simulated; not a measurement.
{"formula": "Cs3MnS3", "space_group": "Cmce", "property": "altermagnetism and spin splitting", "method": {"name": "r²SCAN+rVV10", "program": "dft", "known_error": "Its classing of a given order agreed with a second analysis for all 137 antiferromagnets in our tests, so it is as sure as the calculated order and structure."}, "notes": ["These values belong to the calculated collinear order, which may well not be the real one, and another order would have others.", "The remaining notes are on the crystal's structure and ground state.", "Without a U, the gap in r²SCAN+rVV10 of a compound with moments on an open d shell can be several times too narrow.", "r²SCAN+rVV10 can choose the wrong magnetic order, or give one to a crystal that really has none."], "structure": {"cell": {"a": 19.608, "b": 7.307, "c": 13.089}, "sites": [["Cs", "8f", 0, 0.1159, 0.1924], ["Cs", "16g", 0.1765, 0.1481, 0.8736], ["Mn", "8d", 0.4242, 0, 0], ["S", "8f", 0, 0.2255, 0.4504], ["S", "16g", 0.1456, 0.1365, 0.6136]], "relaxed_in": "r²SCAN+rVV10", "starting_structure": "a guess, made by putting other elements into another crystal's structure, and relaxing or resizing it with learned potentials"}, "values": {"is_altermagnet": false, "largest_spin_moment_within_a_sphere_μB": 3.36, "best_other_order_less_best_altermagnet_meV_per_magnetic_atom": -168}, "ground_state": {"method": "r²SCAN+rVV10", "program": "dft", "energy_above_hull_meV_per_atom": 23, "magnetic_order": "antiferromagnetic"}, "notes_on_the_results": {"notes": ["In the calculated order, spins are opposed in all of the Mn–Mn pairs at 2.97 Å. The real crystal's pattern can be another.", "It isn't an altermagnet, since an inversion takes one spin's atoms to the other's, which makes the two spins' bands the same at every k-point. Of the orders that were searched, the best altermagnet lies 168 meV per Mn higher. That compares the best order of each sort on the structure and k-points of the search's rougher runs, and so leaves out what each gains by relaxing."]}}